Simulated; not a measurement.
{"series": "Clusters of 2 atoms on Si(100)-(2×1), with one NH₂ and one H on each dimer, and every NH₂ on the same side of the row", "what_changes": "the metal", "about": "These values are gathered from the members' own records, and the series may have further members that aren't given here. A pair of members is compared in the methods that have both. The methods disagree on it if two put it in opposite orders, each by more than any stated margin, and it's otherwise too close to tell if one is within that margin. Signs are counted likewise. A percentage is null where the mean size is within the margin. Agreement between methods doesn't show that they're right.", "quantities": [{"quantity": "energy per atom over the bulk metal, in eV", "methods_and_checks": ["Slab DFT in our DFT code, on the lowest flat and heaped clusters that a search with learned potentials and DFT found. Each semilocal method relaxed those, and any hybrid's or VASP's values are single points. A positive binding is a gain. One that breaks or much stretches a bond of the slab counts as reacted, and is used only where no other was found, or where most clusters react. A cluster is heaped if an atom sits on top of others, or stands over 1.2 Å above one and clearly further from the slab, so an upright one counts. Any other is called flat, and can be tilted, puckered or even three-dimensional. Either may be a saddle. This method missed our own marks against measurements. In r²SCAN+rVV10, dimers' binding on metals had a median error of 47% (0.09 eV; always guessing the measured median gives 34%), too strong in 6 of 14, with the right sign in 10 of 11 changes over 0.1 eV. Lone atoms' binding, nearly all on metals, had a median error of 26% (0.53 eV; always guessing the measured median gives 15%), too strong in 21 of 26, with the right sign in 48 of 62 changes over 0.1 eV. Whether the flat cluster of six is the lower gave the observed wetting in 50 of 59 pairs, and wrongly said 'wets' in 9 and 'does not wet' in 0, while guessing that metals alone are wetted gets 50. No nitride, silica or passivated face was among these. The search can miss a form's lowest cluster, and the slab, its mesh or a sheet's cell can be too small. A search of twice the effort from another seed, on 25 random pairs whose surface mostly stays intact, ended over 0.1 eV lower for 8 of 129 structures and as much higher for 1 (by at most 1.2 eV, or 11% of that one's binding against free atoms). It found 6 forms that the first hadn't, and missed 3. With a denser mesh (and a metal one layer thicker) or a wider sheet, the binding per atom of 12 clusters of four against free atoms moved by at most 0.09 eV (2%). Heaped less flat moved by at most 0.11 eV (10% of its mean size), but for one case whose new search missed the lowest heap, by 2.0 eV."], "members": [{"member": "Co", "note": "The surface reacts, and a lower structure may well have been missed.", "r²SCAN+rVV10": 1.19, "PBEsol": 0.93, "rev-vdW-DF2": 1.17}, {"member": "Cu", "note": "Its heaped form reaches 4.7 Å deeper than the flat one, into the surface or a hollow of it, and so isn't a mound on top. A reacted structure lies 0.8 eV lower in r²SCAN+rVV10. Its own record lists doubts.", "r²SCAN+rVV10": 1.45, "PBEsol": 1.24, "rev-vdW-DF2": 1.26}, {"member": "Ir", "note": "The surface reacts, and a lower structure may well have been missed.", "r²SCAN+rVV10": 1.26, "PBEsol": 1.07, "rev-vdW-DF2": 1.27}, {"member": "Mo", "note": "The cluster that the energies use lies wholly beneath the slab's top layer, so they say nothing of how the metal binds to this surface or wets it. The surface reacts, and a lower structure may well have been missed.", "r²SCAN+rVV10": 2.28, "PBEsol": 1.87, "rev-vdW-DF2": 2.16}, {"member": "Rh", "note": "The cluster that the energies use lies wholly beneath the slab's top layer, so they say nothing of how the metal binds to this surface or wets it. The surface reacts, and a lower structure may well have been missed.", "r²SCAN+rVV10": 0.67, "PBEsol": 0.43, "rev-vdW-DF2": 0.71}, {"member": "Ru", "note": "The surface reacts, and a lower structure may well have been missed.", "r²SCAN+rVV10": 1.6, "PBEsol": 1.41, "rev-vdW-DF2": 1.63}, {"member": "W", "note": "The cluster that the energies use lies wholly beneath the slab's top layer, so they say nothing of how the metal binds to this surface or wets it. The surface reacts, and a lower structure may well have been missed.", "r²SCAN+rVV10": 3.02, "PBEsol": 2.51, "rev-vdW-DF2": 2.81}], "agreement": {"margin": 0.04, "all methods": {"on_each_member's_sign": {"agree": 7, "disagree": 0}, "on_each_pair's_order": {"agree": 20, "disagree": 0, "too_close_to_tell": 1}}, "PBEsol against r²SCAN+rVV10": {"on_each_member's_sign": {"agree": 7, "disagree": 0}, "on_each_pair's_order": {"agree": 21, "disagree": 0}, "mean_difference": -0.287, "mean_absolute_difference_as_percent_of_the_mean_size": 17.5, "mean_absolute_difference_in_changes_between_members_as_percent_of_their_mean_size": 15.2}, "rev-vdW-DF2 against r²SCAN+rVV10": {"on_each_member's_sign": {"agree": 7, "disagree": 0}, "on_each_pair's_order": {"agree": 20, "disagree": 0, "too_close_to_tell": 1}, "mean_difference": -0.0657, "mean_absolute_difference_as_percent_of_the_mean_size": 5.4, "mean_absolute_difference_in_changes_between_members_as_percent_of_their_mean_size": 13.8}}}]}